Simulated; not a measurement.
{"material": "P3₁21 B₂O₃(01-11) on I4/mmm Bi₂O₂Te(112)", "family": "junctions of semiconductors and insulators", "design": {"substrate": "Bi2O2Te", "film": "B2O3", "fit": 1}, "method": "One abrupt interface between two stoichiometric slabs in vacuum, at 0 K, with the film strained to the substrate. Indices are on the axes of each space group's standard setting. Each crystal was relaxed beforehand in r²SCAN+rVV10 in VASP. The learned potential PET-MAD ranked its faces and endings, and with D3 chose the arrangement, and but for magnetic metals and some other magnets set the film's thinning and inner displacements and each slab's far face, which DFT holds as they are. r²SCAN+rVV10 in our DFT code (PAW, 480 eV, dipole correction) relaxed up to 6 Å on each side of the interface, and the same atoms of each slab alone, for up to three pairs of endings. The values are those of the pair with the highest work of separation less the cost of its two cuts, which is the potential's less what the bare slabs gain in DFT. Band edges are those of the unstrained bulk crystals in HSE06, plus any spin–orbit shift, lined up by the atoms' potentials in each slab's middle, and followed to the interface along any field there. The spin–orbit shifts of Bi₂O₂Te are HSE06's own, on that build. They're how far the whole zone's edges move, against the mean potential, when the coupling is turned on.", "check_against_measurements": {"summary": "The valence offsets were compared with published measurements on 103 pairs, whatever face was measured, and the conduction offsets on 40, many of them derived from measured gaps. They were 0.91 and 0.93 eV off (root mean square). Half of the valence offsets were within 0.38 eV, but 19 missed by over 1 eV, and the worst by 3.9 eV. Sorted afterwards, those with a face that is said to be made neutral by a partly filled plane, or with a warning of a field, did no better than predicting no change, and those with a gap of over 6 eV were about 1.2 eV off. The work and the dipole are unchecked. About a fifth of the library was added after this comparison: most of its magnets, ordered alloys and semimetals, every crystal of over 24 atoms, and those with Pr, Nd or a noble gas.", "properties": {"valence offset": {"bar": "missed, with a mean error in a change of 0.92 eV, against a bar of 0.35 and 1.76 for predicting no change", "least_change_taken_as_resolved": "0.95 eV"}, "conduction offset": {"bar": "missed, with a mean error in a change of 0.70 eV, against a bar of 0.35 and 1.42 for predicting no change", "least_change_taken_as_resolved": "0.95 eV"}}}, "known_limit": "Our DFT code often warns that a k-mesh, which is shifted off Γ, lacks the crystal's symmetry. For 107 bulk crystals with that warning, the HSE06 gaps were within 0.1 eV of VASP's. Its effect on the slabs is untested.", "warnings": ["Nothing tests how far the two crystals would react in time, or whether this interface could be grown. Other faces, endings or oxygen contents can give very different values."], "caution": "Some of these results are doubtful; see the notes after them.", "substrate": {"formula": "Bi2O2Te", "space_group": "I4/mmm", "lattice_lengths_A": [3.98, 3.98, 12.696], "face": "(112)", "cells_in_the_ending": 1, "outer_planes_before_relaxing": "Bi, O₂Te at 0.8 Å, Bi at 1.6 Å, Bi at 2.6 Å", "on_the_relaxed_bare_face": "each element's outermost atom lies at a depth of 0.0 Å for Bi, 0.3 Å for Te and 0.5 Å for O", "hse06_gap_eV": 0.1, "r2scan_rvv10_gap_without_spin_orbit_coupling_eV": 0.18, "spin_orbit_coupling_included": true, "bare_ionisation_energy_eV": 4.64, "bare_electron_affinity_eV": 4.55}, "film": {"formula": "B2O3", "space_group": "P3_121", "lattice_lengths_A": [4.324, 4.324, 8.191], "face": "(01-11)", "cells_in_the_ending": 1, "outer_planes_before_relaxing": "BO₂, O at 0.6 Å, B₂O₂ at 1.1 Å, B₂O at 1.4 Å", "on_the_relaxed_bare_face": "each element's outermost atom lies at a depth of 0.0 Å for O and 0.5 Å for B", "note": "The lattice lengths are the unstrained crystal's, and the bare levels the strained film's.", "hse06_gap_eV": 8.51, "r2scan_rvv10_gap_without_spin_orbit_coupling_eV": 7.38, "spin_orbit_coupling_included": false, "bare_ionisation_energy_eV": 9.6, "bare_electron_affinity_eV": 1.09}, "fit": "2 cells of B₂O₃(01-11) on 2 of Bi₂O₂Te(112), with [2-1-10] along [3-1-1], in 78.2 Å² and 240 atoms; the film is strained by +4.0% and −3.5% in the plane and −0.1% along its normal", "values": {"valence_offset_eV": -5.05, "conduction_offset_eV": 3.36, "work_of_separation_J_per_m2": 0.28, "shortest_distance_across_A": 2.95, "interface_dipole_eV": -0.11, "alignment": "straddling (type I), with the lower conduction edge in Bi₂O₂Te and the higher valence edge in Bi₂O₂Te"}, "standard_errors": {}, "definitions": {"valence_offset_eV": "The film's valence edge less the substrate's.", "conduction_offset_eV": "The film's conduction edge less the substrate's.", "work_of_separation_J_per_m2": "The energy to part the interface into two relaxed slabs, with the film still strained.", "shortest_distance_across_A": "The shortest distance between an atom of the substrate and one of the film.", "interface_dipole_eV": "How far joining raises the film's levels against the substrate's, from where a common vacuum level puts them."}, "search": ["the learned potential PET-MAD, with D3's dispersion, relaxed 32 placings, and has a work of separation of 0.33 J/m² for this one", "Bi₂O₂Te ends, before relaxing and in one cell of its face, in Bi, O₂Te at 0.8 Å, Bi at 1.6 Å, Bi at 2.6 Å", "B₂O₃ ends, before relaxing and in one cell of its face, in BO₂, O at 0.6 Å, B₂O₂ at 1.1 Å, B₂O at 1.4 Å", "B₂O₃ is chiral, and the search may have laid it in either hand"], "other_endings": [], "bonding": "shortest distance across 2.95 Å (O–Bi, the film's atom first); contacts within 1.17 times their covalent radii and 0.7 Å of both atoms' shortest: none", "structure": {"cell_A": [[5.628, 6.944, 0.0], [-5.628, 6.944, 0.0], [0.0, 0.0, 53.76]], "symbols": "Bi O O Te Bi Bi O O Te Bi Bi O O Te Bi Bi O O Te Bi Bi O O Te Bi Bi O O Te Bi Bi O O Te Bi Bi O O Te Bi Bi O O Te Bi Bi O O Te Bi Bi O O Te Bi Bi O O Te Bi Bi O O Te Bi Bi O O Te Bi Bi O O Te Bi Bi O O Te Bi Bi O O Te Bi Bi O O Te Bi O B O O B O B O B O B O O B O O B O O B O B O B O B O O B O O B O O B O B O B O B O O B O O B O O B O B O B O B O O B O O B O O B O B O B O B O O B O O B O O B O B O B O B O O B O O B O O B O B O B O B O O B O O B O O B O B O B O B O O B O O B O O B O B O B O B O O B O O B O O B O B O B O B O O B O", "substrate_atoms": 90, "positions_from_the_learned_potential_A": [[-2.81, 7.43, 7.05], [4.14, 5.73, 7.49], [1.48, 5.73, 7.49], [-0.01, 2.13, 7.31], [2.81, 4.11, 8.18], [-0.0, 6.27, 9.02], [1.43, 4.5, 9.95], [-1.43, 11.44, 9.95], [-2.82, 7.99, 9.94], [-0.0, 9.81, 10.68], [2.81, 5.06, 11.72], [-1.41, 10.31, 12.51], [1.41, 3.37, 12.51], [-0.0, 6.84, 12.51], [-2.81, 8.62, 13.3], [0.0, 3.92, 14.3], [1.41, 2.23, 15.08], [-1.41, 9.17, 15.08], [2.81, 5.7, 15.08], [-0.0, 7.48, 15.87], [-2.81, 9.73, 16.87], [-1.41, 8.03, 17.66], [-4.22, 8.03, 17.66], [0.0, 4.56, 17.66], [2.81, 6.34, 18.45], [0.0, 1.64, 19.44], [1.41, 6.89, 20.23], [4.22, 6.89, 20.23], [-2.81, 10.37, 20.23], [-0.0, 12.14, 21.02], [-2.81, 7.45, 22.01], [4.22, 5.75, 22.8], [1.41, 5.75, 22.8], [0.0, 2.28, 22.8], [2.83, 4.11, 23.58], [-0.01, 6.28, 24.67], [1.44, 4.64, 25.37], [-1.42, 11.59, 25.37], [-2.8, 8.07, 25.36], [0.01, 9.84, 26.28], [2.82, 5.03, 27.13], [-1.49, 10.35, 27.79], [1.5, 3.4, 27.84], [0.02, 0.04, 27.89], [-2.78, 8.65, 28.3], [2.81, 7.43, 7.05], [-1.49, 5.73, 7.49], [-4.14, 5.73, 7.49], [-0.01, 9.07, 7.31], [-2.82, 4.11, 8.18], [-0.0, 13.21, 9.02], [1.43, 11.44, 9.95], [-1.43, 4.5, 9.95], [2.81, 7.99, 9.94], [-0.0, 2.87, 10.68], [-2.81, 5.06, 11.72], [-1.41, 3.37, 12.51], [1.41, 10.31, 12.51], [-0.0, 13.79, 12.51], [2.81, 8.62, 13.3], [0.0, 10.87, 14.3], [1.41, 9.17, 15.08], [-1.41, 2.23, 15.08], [-2.81, 5.7, 15.08], [-0.0, 0.54, 15.87], [2.81, 9.73, 16.87], [4.22, 8.03, 17.66], [1.41, 8.03, 17.66], [-0.0, 11.51, 17.66], [-2.81, 6.34, 18.45], [0.0, 8.59, 19.44], [-4.22, 6.89, 20.23], [-1.41, 6.89, 20.23], [2.81, 10.37, 20.23], [-0.0, 5.2, 21.02], [2.81, 7.45, 22.01], [-1.41, 5.75, 22.8], [-4.22, 5.75, 22.8], [0.0, 9.22, 22.8], [-2.82, 4.12, 23.59], [0.01, 13.24, 24.69], [1.44, 11.59, 25.4], [-1.43, 4.64, 25.38], [2.8, 8.07, 25.33], [0.03, 2.87, 26.29], [-2.79, 5.01, 27.18], [-1.47, 3.35, 27.82], [1.5, 10.31, 27.85], [-0.01, 6.97, 27.99], [2.83, 8.59, 28.23], [-0.6, 2.1, 46.71], [1.64, 6.69, 46.21], [0.27, 6.85, 46.29], [5.54, 6.85, 46.19], [-0.3, 1.16, 45.75], [-3.0, 8.06, 45.81], [0.54, 12.7, 45.72], [2.38, 7.51, 45.39], [-2.79, 6.8, 45.32], [-3.75, 5.81, 45.33], [-0.3, 6.93, 45.04], [-1.57, 6.48, 44.79], [-0.31, 1.54, 44.41], [-0.98, 4.06, 44.14], [-2.31, 3.71, 43.95], [-0.4, 13.38, 43.26], [-0.41, 0.85, 43.22], [2.62, 7.84, 43.08], [-3.15, 7.71, 42.64], [-0.33, 12.48, 42.25], [-3.26, 5.48, 42.15], [-2.51, 6.62, 42.12], [-0.41, 1.55, 42.04], [-3.0, 4.18, 41.8], [-1.18, 6.68, 41.76], [-0.53, 4.24, 41.76], [-1.77, 3.84, 41.31], [-0.38, 12.86, 40.93], [-1.07, 1.37, 40.84], [3.24, 7.91, 40.79], [-3.38, 7.3, 39.85], [-0.54, 12.13, 39.78], [-0.39, 1.7, 39.68], [-3.34, 5.08, 39.24], [-3.33, 6.38, 38.84], [-0.61, 6.3, 38.81], [-2.69, 3.98, 38.74], [-0.57, 12.81, 38.6], [-0.38, 5.01, 38.4], [-1.37, 4.04, 38.36], [-0.72, 1.6, 38.35], [3.67, 8.15, 37.91], [-3.38, 6.75, 37.53], [4.36, 5.68, 37.43], [0.24, 1.8, 37.39], [-3.57, 4.67, 36.45], [-3.54, 6.02, 36.38], [-0.58, 12.95, 36.28], [-0.71, 5.92, 35.84], [-0.65, 7.21, 35.46], [2.0, 7.12, 35.42], [-0.07, 4.81, 35.35], [-3.58, 6.68, 35.17], [-0.57, 2.35, 35.04], [4.06, 8.34, 34.97], [4.71, 5.88, 34.97], [0.65, 2.0, 34.53], [2.2, 11.07, 34.14], [-4.3, 6.44, 34.02], [0.03, 12.99, 33.99], [-0.77, 5.4, 33.22], [-0.82, 6.77, 33.07], [-3.65, 6.7, 32.83], [1.85, 6.75, 32.3], [-0.92, 4.58, 32.13], [4.47, 7.99, 31.62], [-0.37, 2.17, 31.73], [-1.11, 7.3, 31.84], [4.74, 6.66, 31.36], [3.72, 5.71, 31.26], [-4.02, 6.55, 31.52], [0.36, 13.19, 31.09], [-1.27, 5.11, 30.91], [-1.76, 6.39, 31.03], [-3.02, 6.63, 30.55], [2.22, 5.57, 46.71], [-1.17, 3.22, 46.21], [-2.54, 3.37, 46.29], [2.73, 3.38, 46.19], [2.52, 4.64, 45.75], [-0.18, 11.53, 45.81], [-2.27, 9.23, 45.72], [-0.43, 4.04, 45.39], [0.03, 10.28, 45.32], [-0.94, 9.28, 45.33], [2.51, 10.4, 45.04], [1.24, 9.95, 44.79], [2.5, 5.01, 44.41], [1.83, 7.53, 44.14], [0.51, 7.18, 43.95], [-3.22, 9.91, 43.26], [2.4, 4.33, 43.22], [-0.2, 4.36, 43.08], [-0.33, 11.18, 42.64], [-3.15, 9.01, 42.25], [-0.45, 8.95, 42.15], [0.31, 10.09, 42.12], [2.41, 5.02, 42.04], [-0.19, 7.65, 41.8], [1.64, 10.15, 41.76], [2.29, 7.71, 41.76], [1.05, 7.32, 41.31], [-3.19, 9.39, 40.93], [1.74, 4.84, 40.84], [0.43, 4.44, 40.79], [-0.57, 10.77, 39.85], [-3.35, 8.66, 39.78], [2.42, 5.17, 39.68], [-0.52, 8.55, 39.24], [-0.51, 9.85, 38.84], [2.2, 9.77, 38.81], [0.13, 7.45, 38.74], [-3.39, 9.34, 38.6], [2.44, 8.48, 38.4], [1.45, 7.51, 38.36], [2.1, 5.07, 38.35], [0.86, 4.68, 37.91], [-0.57, 10.23, 37.53], [1.55, 2.2, 37.43], [3.05, 5.27, 37.39], [-0.76, 8.14, 36.45], [-0.73, 9.5, 36.38], [-3.4, 9.48, 36.28], [2.1, 9.39, 35.84], [2.17, 10.68, 35.47], [-0.81, 3.65, 35.42], [2.74, 8.28, 35.35], [-0.78, 10.15, 35.17], [2.24, 5.83, 35.04], [1.25, 4.86, 34.97], [1.89, 2.4, 34.97], [3.47, 5.49, 34.52], [-0.62, 7.59, 34.13], [-1.5, 9.92, 34.02], [-2.8, 9.51, 33.98], [2.03, 8.89, 33.21], [1.98, 10.26, 33.08], [-0.9, 10.2, 32.81], [-0.97, 3.24, 32.34], [1.91, 8.09, 32.11], [1.66, 4.52, 31.73], [2.45, 5.66, 31.75], [1.67, 10.81, 31.86], [1.91, 3.21, 31.4], [0.92, 2.25, 31.28], [-1.22, 10.06, 31.49], [-2.47, 9.77, 31.0], [1.6, 8.65, 30.89], [1.03, 9.91, 31.04], [-0.22, 10.11, 30.56]], "relaxed_positions_A": [[-2.81, 7.43, 7.05], [4.14, 5.73, 7.49], [1.48, 5.73, 7.49], [-0.01, 2.13, 7.31], [2.81, 4.11, 8.18], [-0.0, 6.27, 9.02], [1.43, 4.5, 9.95], [-1.43, 11.44, 9.95], [-2.82, 7.99, 9.94], [-0.0, 9.81, 10.68], [2.81, 5.06, 11.72], [-1.41, 10.31, 12.51], [1.41, 3.37, 12.51], [0.0, 6.84, 12.51], [-2.81, 8.62, 13.3], [0.0, 3.92, 14.3], [1.41, 2.23, 15.08], [-1.41, 9.17, 15.08], [2.81, 5.7, 15.08], [0.0, 7.48, 15.87], [-2.81, 9.73, 16.87], [-1.41, 8.03, 17.66], [-4.22, 8.03, 17.66], [0.0, 4.56, 17.66], [2.81, 6.34, 18.45], [0.0, 1.64, 19.44], [1.41, 6.89, 20.23], [4.22, 6.89, 20.23], [-2.81, 10.37, 20.23], [0.0, 12.14, 21.02], [-2.81, 7.45, 22.01], [4.22, 5.75, 22.8], [1.41, 5.75, 22.8], [0.0, 2.28, 22.8], [2.83, 4.1, 23.57], [-0.01, 6.27, 24.64], [1.44, 4.63, 25.37], [-1.42, 11.57, 25.37], [-2.8, 8.06, 25.37], [0.01, 9.86, 26.3], [2.8, 5.03, 27.13], [-1.5, 10.34, 27.81], [1.47, 3.4, 27.85], [-0.01, 0.03, 27.91], [-2.8, 8.64, 28.28], [2.81, 7.43, 7.05], [-1.49, 5.73, 7.49], [-4.14, 5.73, 7.49], [-0.01, 9.07, 7.31], [-2.82, 4.11, 8.18], [-0.0, 13.21, 9.02], [1.43, 11.44, 9.95], [-1.43, 4.5, 9.95], [2.81, 7.99, 9.94], [-0.0, 2.87, 10.68], [-2.81, 5.06, 11.72], [-1.41, 3.37, 12.51], [1.41, 10.31, 12.51], [0.0, 13.79, 12.51], [2.81, 8.62, 13.3], [0.0, 10.87, 14.3], [1.41, 9.17, 15.08], [-1.41, 2.23, 15.08], [-2.81, 5.7, 15.08], [0.0, 0.54, 15.87], [2.81, 9.73, 16.87], [4.22, 8.03, 17.66], [1.41, 8.03, 17.66], [0.0, 11.51, 17.66], [-2.81, 6.34, 18.45], [0.0, 8.59, 19.44], [-4.22, 6.89, 20.23], [-1.41, 6.89, 20.23], [2.81, 10.37, 20.23], [0.0, 5.2, 21.02], [2.81, 7.45, 22.01], [-1.41, 5.75, 22.8], [-4.22, 5.75, 22.8], [0.0, 9.22, 22.8], [-2.83, 4.1, 23.58], [0.01, 13.23, 24.67], [1.43, 11.56, 25.4], [-1.44, 4.64, 25.38], [2.78, 8.06, 25.35], [0.01, 2.88, 26.29], [-2.79, 5.01, 27.18], [-1.48, 3.35, 27.83], [1.49, 10.32, 27.88], [-0.04, 6.93, 28.13], [2.82, 8.59, 28.23], [-0.59, 2.11, 46.72], [1.65, 6.7, 46.22], [0.28, 6.86, 46.3], [5.55, 6.87, 46.19], [-0.29, 1.18, 45.76], [-2.99, 8.07, 45.81], [0.55, 12.72, 45.73], [2.39, 7.53, 45.4], [-2.78, 6.82, 45.33], [-3.74, 5.82, 45.34], [-0.29, 6.94, 45.05], [-1.56, 6.49, 44.8], [-0.3, 1.55, 44.42], [-0.97, 4.07, 44.15], [-2.3, 3.72, 43.96], [-0.4, 13.4, 43.27], [-0.4, 0.87, 43.23], [2.63, 7.85, 43.08], [-3.14, 7.72, 42.65], [-0.32, 12.49, 42.25], [-3.25, 5.49, 42.15], [-2.5, 6.64, 42.13], [-0.4, 1.56, 42.05], [-2.99, 4.19, 41.81], [-1.17, 6.69, 41.77], [-0.52, 4.25, 41.76], [-1.76, 3.86, 41.32], [-0.37, 12.88, 40.94], [-1.07, 1.38, 40.85], [3.25, 7.92, 40.8], [-3.37, 7.32, 39.86], [-0.53, 12.15, 39.79], [-0.38, 1.71, 39.69], [-3.33, 5.09, 39.25], [-3.32, 6.39, 38.85], [-0.6, 6.31, 38.81], [-2.68, 4.0, 38.75], [-0.56, 12.82, 38.61], [-0.37, 5.03, 38.41], [-1.36, 4.06, 38.37], [-0.71, 1.61, 38.36], [3.68, 8.17, 37.91], [-3.37, 6.77, 37.54], [4.37, 5.69, 37.44], [0.25, 1.81, 37.4], [-3.56, 4.68, 36.45], [-3.53, 6.04, 36.38], [-0.57, 12.96, 36.29], [-0.7, 5.93, 35.85], [-0.64, 7.23, 35.46], [2.0, 7.14, 35.4], [-0.07, 4.83, 35.32], [-3.58, 6.7, 35.19], [-0.57, 2.37, 35.02], [4.07, 8.34, 34.97], [4.72, 5.89, 34.97], [0.66, 2.01, 34.54], [2.21, 11.09, 34.15], [-4.27, 6.45, 34.03], [0.04, 13.0, 33.99], [-0.76, 5.42, 33.24], [-0.81, 6.78, 33.07], [-3.62, 6.7, 32.85], [1.87, 6.77, 32.32], [-0.9, 4.58, 32.15], [4.49, 7.99, 31.67], [-0.35, 2.18, 31.77], [-1.07, 7.3, 31.83], [4.77, 6.66, 31.38], [3.75, 5.71, 31.3], [-3.98, 6.55, 31.53], [0.39, 13.19, 31.14], [-1.23, 5.09, 30.94], [-1.7, 6.39, 30.99], [-2.99, 6.62, 30.57], [2.23, 5.58, 46.72], [-1.17, 3.23, 46.22], [-2.53, 3.39, 46.3], [2.74, 3.39, 46.19], [2.53, 4.65, 45.76], [-0.17, 11.54, 45.81], [-2.26, 9.24, 45.73], [-0.43, 4.06, 45.4], [0.03, 10.29, 45.33], [-0.93, 9.29, 45.34], [2.52, 10.41, 45.05], [1.25, 9.97, 44.8], [2.51, 5.02, 44.42], [1.84, 7.54, 44.15], [0.52, 7.19, 43.96], [-3.21, 9.92, 43.27], [2.41, 4.34, 43.23], [-0.19, 4.38, 43.08], [-0.32, 11.2, 42.65], [-3.14, 9.02, 42.25], [-0.44, 8.96, 42.15], [0.32, 10.11, 42.13], [2.42, 5.04, 42.05], [-0.18, 7.66, 41.81], [1.65, 10.17, 41.77], [2.3, 7.72, 41.76], [1.06, 7.33, 41.32], [-3.18, 9.4, 40.94], [1.75, 4.85, 40.85], [0.44, 4.45, 40.8], [-0.56, 10.79, 39.86], [-3.34, 8.67, 39.79], [2.43, 5.19, 39.69], [-0.51, 8.57, 39.25], [-0.5, 9.87, 38.85], [2.21, 9.78, 38.81], [0.14, 7.47, 38.75], [-3.38, 9.35, 38.61], [2.45, 8.5, 38.41], [1.46, 7.53, 38.37], [2.11, 5.09, 38.36], [0.87, 4.69, 37.91], [-0.56, 10.24, 37.54], [1.56, 2.22, 37.44], [3.06, 5.29, 37.4], [-0.75, 8.15, 36.45], [-0.72, 9.51, 36.38], [-3.39, 9.49, 36.29], [2.11, 9.4, 35.85], [2.18, 10.7, 35.47], [-0.82, 3.67, 35.4], [2.74, 8.3, 35.33], [-0.77, 10.17, 35.19], [2.24, 5.84, 35.02], [1.26, 4.87, 34.97], [1.9, 2.41, 34.97], [3.48, 5.5, 34.53], [-0.62, 7.61, 34.14], [-1.49, 9.93, 34.03], [-2.79, 9.53, 33.99], [2.04, 8.92, 33.23], [2.01, 10.28, 33.08], [-0.86, 10.22, 32.84], [-0.95, 3.24, 32.38], [1.92, 8.1, 32.12], [1.67, 4.54, 31.76], [2.46, 5.67, 31.76], [1.71, 10.84, 31.86], [1.93, 3.23, 31.42], [0.94, 2.26, 31.33], [-1.2, 10.09, 31.51], [-2.46, 9.79, 31.05], [1.61, 8.67, 30.91], [1.05, 9.94, 31.03], [-0.2, 10.15, 30.58]], "largest_force_eV_per_A": 0.141}, "notes_on_the_results": {"warnings": ["Spin–orbit coupling may close or invert Bi₂O₂Te's gap, so its edges may be out by a few tenths of an eV.", "The slab of B₂O₃ carries a field, by which its levels are put 0.12 eV lower at the interface than in its middle. The values are less sure for that.", "The comparison with measurements had no search of the whole zone, and took every spin–orbit shift from r²SCAN, so it doesn't test how the edges of Bi₂O₂Te are found here."]}, "run_times": ["structure search with the learned potential PET-MAD and D3 (240 atoms): 1,421 s on 16 vCPUs (AMD EPYC).", "r²SCAN+rVV10 potentials and edges of a bulk crystal in our DFT code, 2 runs (5 to 15 atoms): 5 s each on 16 vCPUs (AMD EPYC, Intel Xeon).", "HSE06 band edges of a bulk crystal in our DFT code, 2 runs (5 to 15 atoms): 6 to 14 s each on 16 vCPUs (AMD EPYC).", "r²SCAN+rVV10 relaxation of a slab in our DFT code, 3 runs (90 to 240 atoms): 89 to 954 s each on 16 vCPUs (Intel Xeon).", "r²SCAN+rVV10 single point of a slab in our DFT code (240 atoms): 273 s on 60 vCPUs (Intel Xeon).", "r²SCAN+rVV10 single point of a slab in our DFT code, 2 runs (90 to 150 atoms): 122 to 144 s each on 16 vCPUs (Intel Xeon).", "HSE06 band edges of Bi₂O₂Te, at listed points and over the zone, in our DFT code (5 atoms): 12 s on 16 vCPUs (AMD EPYC).", "HSE06 band edges of Bi₂O₂Te over the zone, without and with spin–orbit coupling, each started from r²SCAN, in our DFT code (5 atoms): 234 s on 16 vCPUs (Intel Xeon).", "HSE06 band edges of B₂O₃, at listed points and over the zone, in our DFT code (15 atoms): 15 s on 16 vCPUs (AMD EPYC)."]}